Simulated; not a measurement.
{"material": "I4/mmm Gd₂BiO₂(103) on Pnma SrGd₂O₄(001)", "family": "metals on semiconductors and insulators", "design": {"substrate": "SrGd2O4", "film": "Gd2BiO2", "fit": 1}, "method": "One abrupt interface between two stoichiometric slabs in vacuum, at 0 K, with the film strained to the substrate. Indices are on the axes of each space group's standard setting. Each crystal was relaxed beforehand in r²SCAN+rVV10 in VASP. The learned potential PET-MAD ranked its faces and endings, and with D3 chose the arrangement, and but for magnetic metals and some other magnets set the film's thinning and inner displacements and each slab's far face, which DFT holds as they are. r²SCAN+rVV10 in our DFT code (PAW, 480 eV, dipole correction) relaxed up to 6 Å on each side of the interface, and the same atoms of each slab alone, for up to three pairs of endings. The values are those of the pair with the highest work of separation less the cost of its two cuts, which is the potential's less what the bare slabs gain in DFT. Band edges are those of the unstrained bulk crystals in HSE06, plus any spin–orbit shift from r²SCAN in VASP, lined up by the atoms' potentials in each slab's middle, and followed to the interface along any field there.", "check_against_measurements": {"summary": "The barriers were compared with published measurements on 249 pairs, whatever face was measured and with a pair's two barriers related by its measured gap, and were 0.45 eV off for electrons and 0.53 for holes (root mean square), with the largest misses on wide gaps. Their differences between two substrates under one metal beat predicting none, though for electrons only narrowly without the gaps of over 5 eV, but those between two metals on one substrate didn't: they were 0.44 eV off against 0.38, though 70% of those measured at 0.2 eV or more had the right sign. The works were compared with those of 62 pairs, mostly from liquid drops on ceramics or glass and then raised by 28% (the median by which the solid metals' calculated surface energies exceed their liquids' measured surface tensions), and were 0.76 J/m² too high on average, most of all on nitrides, SiC and diamond, and their differences were worse than predicting none (1.04 against 0.54 J/m²). The dipole is unchecked. Where two metals' barriers were calculated to differ by 0.65 eV or more, the measured difference was typically a third of that, so a ranking of metals is the calculation's, and may not hold in real contacts. The 25 electron barriers that were calculated at 0.6 eV or less, with 1.5 eV or more for holes, were 0.5 eV too low on average. About a fifth of the library was added after this comparison: most of its magnets, ordered alloys and semimetals, every crystal of over 24 atoms, and those with Pr, Nd or a noble gas. Eleven electron barriers with those metals, seven of them Cr's, were then 0.77 eV off, or 0.43 without Cr on BN, which was 2.2 eV too low. Three more were stopped unfinished.", "properties": {"electron barrier": {"bar": "missed, with an error in a change of substrate of 0.63 eV, against a bar of 0.40 and 1.31 for predicting no change", "least_change_taken_as_resolved": "0.65 eV"}, "hole barrier": {"bar": "missed, with an error in a change of substrate of 0.80 eV, against a bar of 0.40 and 1.71 for predicting no change", "least_change_taken_as_resolved": "0.8 eV"}}, "failed": {"a barrier's change between two metals on one substrate": "an error of 0.44 eV, against a bar of 0.40 and 0.38 for predicting no change", "work of separation": "an error in a change of 1.04 J/m², against a bar of 0.45 and 0.54 for predicting no change"}}, "known_limit": "Against measurements of liquid metals on crystals with a gap, this method's works of separation did worse than predicting no change. They are those of ideal, clean faces, and can be many times the measured ones, above all on diamond, SiC and nitrides. Where our DFT code holds a lanthanide's 4f shell in the core, it uses pslibrary's PAW files with an added f projector. That projector was set by agreement with VASP, so a repeat in VASP isn't wholly independent.", "warnings": ["The 4f electrons of Gd are held in the core, as for a trivalent atom, by pslibrary's PAW files with an added f projector that was set by agreement with VASP.", "Only those faces of SrGd₂O₄ that have small cells were tried, so it may have one of lower energy.", "Nothing tests how far the two crystals would react in time, or whether this interface could be grown. Other faces, endings or oxygen contents can give very different values."], "caution": "Some of these results are doubtful; see the notes after them.", "substrate": {"formula": "SrGd2O4", "space_group": "Pnma", "lattice_lengths_A": [10.054, 3.45, 11.98], "face": "(001)", "cells_in_the_ending": 1, "outer_planes_before_relaxing": "O, O at 0.4 Å, Sr at 0.8 Å, Gd₂ at 1.3 Å", "on_the_relaxed_bare_face": "each element's outermost atom lies at a depth of 0.0 Å for O, 0.8 Å for Sr and 0.9 Å for Gd", "hse06_gap_eV": 5.09, "r2scan_rvv10_gap_without_spin_orbit_coupling_eV": 4.07, "spin_orbit_coupling_included": true, "bare_ionisation_energy_eV": 6.23, "bare_electron_affinity_eV": 1.14}, "film": {"formula": "Gd2BiO2", "space_group": "I4/mmm", "lattice_lengths_A": [3.882, 3.882, 13.511], "face": "(103)", "cells_in_the_ending": 1, "outer_planes_before_relaxing": "O, Gd₂Bi at 0.7 Å, O at 1.5 Å, O at 2.9 Å", "on_the_relaxed_bare_face": "each element's outermost atom lies at a depth of 0.0 Å for O, 0.6 Å for Gd and 0.7 Å for Bi", "note": "The lattice lengths are the unstrained crystal's, and the bare levels the strained film's.", "bare_work_function_eV": 3.66}, "fit": "3 cells of Gd₂BiO₂(103) on 3 of SrGd₂O₄(001), with [33-1] along [010], in 104.1 Å² and 228 atoms; the film is strained by +4.9% and −4.5% in the plane and −0.4% along its normal", "values": {"electron_barrier_eV": 1.67, "hole_barrier_eV": 3.41, "work_of_separation_J_per_m2": 1.36, "shortest_distance_across_A": 2.17, "interface_dipole_eV": 0.84}, "standard_errors": {}, "definitions": {"electron_barrier_eV": "The substrate's conduction edge less the Fermi level.", "hole_barrier_eV": "The Fermi level less the substrate's valence edge.", "work_of_separation_J_per_m2": "The energy to part the interface into two relaxed slabs, with the film still strained.", "shortest_distance_across_A": "The shortest distance between an atom of the substrate and one of the film.", "interface_dipole_eV": "How far joining raises the film's levels against the substrate's, from where a common vacuum level puts them."}, "search": ["the learned potential PET-MAD, with D3's dispersion, relaxed 32 placings, and has a work of separation of 1.48 J/m² for this one", "SrGd₂O₄ ends, before relaxing and in one cell of its face, in O, O at 0.4 Å, Sr at 0.8 Å, Gd₂ at 1.3 Å", "Gd₂BiO₂ ends, before relaxing and in one cell of its face, in O, Gd₂Bi at 0.7 Å, O at 1.5 Å, O at 2.9 Å", "the potential has no spin, and was given Y in place of Gd"], "other_endings": [], "bonding": "shortest distance across 2.17 Å (Gd–O, the film's atom first); contacts within 1.17 times their covalent radii and 0.7 Å of both atoms' shortest: Gd–O 3.8 per nm² at 2.17–2.42 Å, Bi–O 1.0 per nm² at 2.32 Å, O–Gd 1.9 per nm² at 2.41–2.43 Å, O–Sr 1.0 per nm² at 2.45 Å, Bi–Sr 1.0 per nm² at 3.40 Å, Gd–Sr 1.0 per nm² at 3.57 Å, Bi–Gd 2.9 per nm² at 3.62–3.96 Å, Gd–Gd 1.0 per nm² at 4.27 Å", "structure": {"cell_A": [[-10.351, 0.0, 0.0], [-3.45, -10.054, 0.0], [0.0, 0.0, 48.0]], "symbols": "O O Sr Gd Gd O O O O Gd Gd Sr O O O O Sr Gd Gd O O O O Gd Gd Sr O O O O Sr Gd Gd O O O O Gd Gd Sr O O O O Sr Gd Gd O O O O Gd Gd Sr O O O O Sr Gd Gd O O O O Gd Gd Sr O O O O Sr Gd Gd O O O O Gd Gd Sr O O O O Sr Gd Gd O O O O Gd Gd Sr O O O O Sr Gd Gd O O O O Gd Gd Sr O O O O Sr Gd Gd O O O O Gd Gd Sr O O O O Sr Gd Gd O O O O Gd Gd Sr O O O O Sr Gd Gd O O O O Gd Gd Sr O O O O Sr Gd Gd O O O O Gd Gd Sr O O O Gd Bi Gd O O Gd Bi Gd O O Gd Bi Gd O O Gd Bi Gd O O Gd Bi Gd O O Gd Bi Gd O O Gd Bi Gd O O Gd Bi Gd O O Gd Bi Gd O O Gd Bi Gd O O Gd Bi Gd O O Gd Bi Gd O", "substrate_atoms": 168, "positions_from_the_learned_potential_A": [[-9.49, -4.76, 6.88], [-7.76, -7.88, 7.51], [-9.49, -2.56, 7.64], [-7.76, -5.68, 7.8], [-9.49, -9.07, 8.0], [-7.76, -0.7, 8.1], [-7.76, -3.58, 9.12], [-9.49, -6.24, 9.49], [-9.49, -9.35, 10.14], [-7.76, -0.83, 10.52], [-9.49, -4.28, 10.57], [-7.76, -7.46, 10.9], [-9.49, -2.1, 11.33], [-7.76, -4.92, 11.77], [-7.76, -9.95, 12.57], [-9.49, -7.18, 13.01], [-7.76, -2.51, 13.37], [-9.49, -9.31, 13.82], [-7.76, -5.86, 13.84], [-9.49, -4.3, 14.21], [-9.49, -1.31, 14.95], [-7.76, -8.74, 15.38], [-7.76, -5.76, 16.11], [-9.49, -4.19, 16.49], [-7.76, -0.75, 16.51], [-9.49, -7.54, 16.95], [-7.76, -2.87, 17.31], [-9.49, -0.11, 17.76], [-9.49, -5.13, 18.56], [-7.76, -7.9, 19.0], [-9.49, -2.51, 19.36], [-7.76, -5.77, 19.81], [-9.49, -9.22, 19.83], [-7.76, -0.73, 20.2], [-7.76, -3.72, 20.94], [-9.49, -6.34, 21.37], [-9.49, -9.33, 22.1], [-7.76, -0.83, 22.48], [-9.49, -4.28, 22.5], [-7.76, -7.54, 22.94], [-9.49, -2.15, 23.3], [-7.76, -4.92, 23.75], [-7.75, -9.92, 24.48], [-9.47, -7.14, 25.05], [-7.74, -2.52, 25.44], [-9.47, -9.32, 25.7], [-7.75, -5.84, 25.77], [-9.52, -4.32, 26.15], [-9.62, -1.21, 26.78], [-7.76, -8.76, 27.28], [-7.79, -5.77, 28.13], [-9.41, -4.13, 28.3], [-7.84, -0.72, 28.25], [-9.59, -7.58, 28.57], [-7.71, -2.88, 28.11], [-12.97, -9.98, 29.45], [-6.04, -4.76, 6.88], [-4.31, -7.88, 7.51], [-6.04, -2.56, 7.64], [-4.31, -5.68, 7.8], [-6.04, -9.07, 8.0], [-4.31, -0.7, 8.1], [-4.31, -3.58, 9.12], [-6.04, -6.24, 9.49], [-6.04, -9.35, 10.14], [-4.31, -0.83, 10.52], [-6.04, -4.28, 10.57], [-4.31, -7.46, 10.9], [-6.04, -2.1, 11.33], [-4.31, -4.92, 11.77], [-4.31, -9.95, 12.57], [-6.04, -7.18, 13.01], [-4.31, -2.51, 13.37], [-6.04, -9.31, 13.82], [-4.31, -5.86, 13.84], [-6.04, -4.3, 14.21], [-6.04, -1.31, 14.95], [-4.31, -8.74, 15.38], [-4.31, -5.76, 16.11], [-6.04, -4.19, 16.49], [-4.31, -0.75, 16.51], [-6.04, -7.54, 16.95], [-4.31, -2.87, 17.31], [-6.04, -0.11, 17.76], [-6.04, -5.13, 18.56], [-4.31, -7.9, 19.0], [-6.04, -2.51, 19.36], [-4.31, -5.77, 19.81], [-6.04, -9.22, 19.83], [-4.31, -0.73, 20.2], [-4.31, -3.72, 20.94], [-6.04, -6.34, 21.37], [-6.04, -9.33, 22.1], [-4.31, -0.83, 22.48], [-6.04, -4.28, 22.5], [-4.31, -7.54, 22.94], [-6.04, -2.15, 23.3], [-4.31, -4.92, 23.75], [-4.37, -9.92, 24.47], [-6.04, -7.16, 25.07], [-4.3, -2.48, 25.39], [-6.06, -9.33, 25.74], [-4.28, -5.83, 25.79], [-5.98, -4.34, 26.21], [-5.92, -1.17, 26.86], [-4.31, -8.72, 27.22], [-4.22, -5.75, 28.08], [-6.02, -4.19, 28.42], [-4.38, -0.72, 28.59], [-6.03, -7.57, 28.6], [-4.27, -2.96, 29.14], [-9.71, -9.82, 29.4], [-2.59, -4.76, 6.88], [-11.21, -7.88, 7.51], [-2.59, -2.56, 7.64], [-11.21, -5.68, 7.8], [-12.94, -9.07, 8.0], [-0.86, -0.7, 8.1], [-11.21, -3.58, 9.12], [-2.59, -6.24, 9.49], [-12.94, -9.35, 10.14], [-0.86, -0.83, 10.52], [-2.59, -4.28, 10.57], [-11.21, -7.46, 10.9], [-2.59, -2.1, 11.33], [-11.21, -4.92, 11.77], [-11.21, -9.95, 12.57], [-2.59, -7.18, 13.01], [-0.86, -2.51, 13.37], [-12.94, -9.31, 13.82], [-11.21, -5.86, 13.84], [-2.59, -4.3, 14.21], [-2.59, -1.31, 14.95], [-11.21, -8.74, 15.38], [-11.21, -5.76, 16.11], [-2.59, -4.19, 16.49], [-0.86, -0.75, 16.51], [-12.94, -7.54, 16.95], [-11.21, -2.87, 17.31], [-2.59, -0.11, 17.76], [-2.59, -5.13, 18.56], [-11.21, -7.9, 19.0], [-2.59, -2.51, 19.36], [-11.21, -5.77, 19.81], [-12.94, -9.22, 19.83], [-0.86, -0.73, 20.2], [-11.21, -3.72, 20.94], [-2.59, -6.34, 21.37], [-12.94, -9.33, 22.1], [-0.86, -0.83, 22.48], [-2.59, -4.28, 22.5], [-11.21, -7.54, 22.94], [-2.59, -2.15, 23.3], [-11.21, -4.92, 23.75], [-11.2, -9.95, 24.5], [-2.59, -7.14, 24.97], [-0.87, -2.51, 25.31], [-12.97, -9.3, 25.64], [-11.23, -5.84, 25.78], [-2.55, -4.28, 26.22], [-2.62, -1.28, 26.95], [-11.3, -8.72, 27.16], [-11.21, -5.73, 28.11], [-2.51, -4.18, 28.48], [-0.89, -0.74, 28.37], [-12.96, -7.66, 28.69], [-11.05, -2.87, 29.21], [-5.98, -9.8, 29.53], [-2.35, -4.45, 41.12], [-4.0, -5.58, 40.26], [-9.86, -2.31, 40.25], [-2.86, -2.33, 40.51], [-4.52, -3.47, 39.72], [-4.19, -5.72, 38.13], [-0.16, -0.23, 37.44], [-1.32, -3.63, 37.45], [-4.7, -3.61, 37.47], [-8.7, -1.45, 36.8], [-0.39, -0.43, 35.26], [-2.04, -1.64, 34.47], [-3.12, -4.88, 34.77], [-8.91, -1.62, 34.61], [-10.58, -2.79, 33.81], [-2.32, -1.9, 32.23], [-4.09, -3.03, 31.43], [-5.49, -6.03, 31.6], [-10.97, -3.12, 31.58], [-2.32, -4.47, 30.85], [-4.65, -1.09, 41.12], [-6.3, -2.23, 40.26], [-5.26, -9.01, 40.25], [-8.61, -9.03, 40.51], [-6.82, -0.12, 39.72], [-6.49, -2.37, 38.13], [-5.91, -6.93, 37.44], [-3.62, -0.28, 37.45], [-7.0, -0.25, 37.47], [-4.1, -8.15, 36.8], [-6.15, -7.13, 35.25], [-7.83, -8.37, 34.57], [-5.36, -1.53, 34.8], [-4.35, -8.35, 34.64], [-6.01, -9.55, 33.88], [-8.13, -8.51, 32.33], [-9.79, -9.69, 31.54], [-7.38, -3.43, 31.51], [-6.35, -9.83, 31.7], [-4.6, -0.94, 31.05], [-10.4, -7.8, 41.12], [-12.05, -8.93, 40.26], [-7.56, -5.66, 40.25], [-10.91, -5.68, 40.51], [-12.57, -6.83, 39.72], [-12.24, -9.08, 38.13], [-8.21, -3.58, 37.44], [-9.37, -6.99, 37.45], [-2.4, -6.96, 37.47], [-6.4, -4.8, 36.8], [-8.42, -3.73, 35.26], [-10.17, -4.88, 34.63], [-11.29, -8.33, 34.57], [-6.67, -5.0, 34.62], [-8.43, -6.22, 34.03], [-10.46, -5.12, 32.44], [-12.12, -6.34, 31.9], [-13.01, -9.58, 31.81], [-8.71, -6.4, 31.92], [-10.39, -7.39, 30.89]], "relaxed_positions_A": [[-9.49, -4.76, 6.88], [-7.76, -7.88, 7.51], [-9.49, -2.56, 7.64], [-7.76, -5.68, 7.8], [-9.49, -9.07, 8.0], [-7.76, -0.7, 8.1], [-7.76, -3.58, 9.12], [-9.49, -6.24, 9.49], [-9.49, -9.35, 10.14], [-7.76, -0.83, 10.52], [-9.49, -4.28, 10.57], [-7.76, -7.46, 10.9], [-9.49, -2.1, 11.33], [-7.76, -4.92, 11.77], [-7.76, -9.95, 12.57], [-9.49, -7.18, 13.01], [-7.76, -2.51, 13.37], [-9.49, -9.31, 13.82], [-7.76, -5.86, 13.84], [-9.49, -4.3, 14.21], [-9.49, -1.31, 14.95], [-7.76, -8.74, 15.38], [-7.76, -5.76, 16.11], [-9.49, -4.19, 16.49], [-7.76, -0.75, 16.51], [-9.49, -7.54, 16.95], [-7.76, -2.87, 17.31], [-9.49, -0.11, 17.76], [-9.49, -5.13, 18.56], [-7.76, -7.9, 19.0], [-9.49, -2.51, 19.36], [-7.76, -5.77, 19.81], [-9.49, -9.22, 19.83], [-7.76, -0.73, 20.2], [-7.76, -3.72, 20.94], [-9.49, -6.34, 21.37], [-9.49, -9.33, 22.1], [-7.76, -0.83, 22.48], [-9.49, -4.28, 22.5], [-7.76, -7.54, 22.94], [-9.49, -2.15, 23.3], [-7.76, -4.92, 23.75], [-7.76, -9.9, 24.49], [-9.48, -7.13, 25.01], [-7.73, -2.52, 25.48], [-9.47, -9.3, 25.74], [-7.75, -5.85, 25.81], [-9.53, -4.3, 26.17], [-9.62, -1.21, 26.83], [-7.76, -8.68, 27.3], [-7.81, -5.76, 28.26], [-9.44, -4.1, 28.35], [-7.83, -0.72, 28.36], [-9.6, -7.54, 28.63], [-7.7, -2.88, 28.08], [-12.98, -9.89, 29.53], [-6.04, -4.76, 6.88], [-4.31, -7.88, 7.51], [-6.04, -2.56, 7.64], [-4.31, -5.68, 7.8], [-6.04, -9.07, 8.0], [-4.31, -0.7, 8.1], [-4.31, -3.58, 9.12], [-6.04, -6.24, 9.49], [-6.04, -9.35, 10.14], [-4.31, -0.83, 10.52], [-6.04, -4.28, 10.57], [-4.31, -7.46, 10.9], [-6.04, -2.1, 11.33], [-4.31, -4.92, 11.77], [-4.31, -9.95, 12.57], [-6.04, -7.18, 13.01], [-4.31, -2.51, 13.37], [-6.04, -9.31, 13.82], [-4.31, -5.86, 13.84], [-6.04, -4.3, 14.21], [-6.04, -1.31, 14.95], [-4.31, -8.74, 15.38], [-4.31, -5.76, 16.11], [-6.04, -4.19, 16.49], [-4.31, -0.75, 16.51], [-6.04, -7.54, 16.95], [-4.31, -2.87, 17.31], [-6.04, -0.11, 17.76], [-6.04, -5.13, 18.56], [-4.31, -7.9, 19.0], [-6.04, -2.51, 19.36], [-4.31, -5.77, 19.81], [-6.04, -9.22, 19.83], [-4.31, -0.73, 20.2], [-4.31, -3.72, 20.94], [-6.04, -6.34, 21.37], [-6.04, -9.33, 22.1], [-4.31, -0.83, 22.48], [-6.04, -4.28, 22.5], [-4.31, -7.54, 22.94], [-6.04, -2.15, 23.3], [-4.31, -4.92, 23.75], [-4.37, -9.92, 24.49], [-6.05, -7.15, 25.02], [-4.31, -2.48, 25.42], [-6.07, -9.31, 25.78], [-4.29, -5.84, 25.82], [-5.99, -4.34, 26.26], [-5.91, -1.17, 26.9], [-4.3, -8.65, 27.25], [-4.22, -5.72, 28.12], [-6.04, -4.19, 28.53], [-4.38, -0.69, 28.67], [-6.01, -7.54, 28.67], [-4.3, -2.93, 29.24], [-9.69, -9.75, 29.46], [-2.59, -4.76, 6.88], [-11.21, -7.88, 7.51], [-2.59, -2.56, 7.64], [-11.21, -5.68, 7.8], [-12.94, -9.07, 8.0], [-0.86, -0.7, 8.1], [-11.21, -3.58, 9.12], [-2.59, -6.24, 9.49], [-12.94, -9.35, 10.14], [-0.86, -0.83, 10.52], [-2.59, -4.28, 10.57], [-11.21, -7.46, 10.9], [-2.59, -2.1, 11.33], [-11.21, -4.92, 11.77], [-11.21, -9.95, 12.57], [-2.59, -7.18, 13.01], [-0.86, -2.51, 13.37], [-12.94, -9.31, 13.82], [-11.21, -5.86, 13.84], [-2.59, -4.3, 14.21], [-2.59, -1.31, 14.95], [-11.21, -8.74, 15.38], [-11.21, -5.76, 16.11], [-2.59, -4.19, 16.49], [-0.86, -0.75, 16.51], [-12.94, -7.54, 16.95], [-11.21, -2.87, 17.31], [-2.59, -0.11, 17.76], [-2.59, -5.13, 18.56], [-11.21, -7.9, 19.0], [-2.59, -2.51, 19.36], [-11.21, -5.77, 19.81], [-12.94, -9.22, 19.83], [-0.86, -0.73, 20.2], [-11.21, -3.72, 20.94], [-2.59, -6.34, 21.37], [-12.94, -9.33, 22.1], [-0.86, -0.83, 22.48], [-2.59, -4.28, 22.5], [-11.21, -7.54, 22.94], [-2.59, -2.15, 23.3], [-11.21, -4.92, 23.75], [-11.2, -9.94, 24.52], [-2.59, -7.14, 24.92], [-0.88, -2.5, 25.32], [-12.97, -9.29, 25.67], [-11.24, -5.85, 25.81], [-2.56, -4.26, 26.23], [-2.62, -1.28, 26.98], [-11.29, -8.69, 27.21], [-11.23, -5.72, 28.15], [-2.52, -4.13, 28.54], [-0.9, -0.71, 28.42], [-12.97, -7.6, 28.77], [-11.06, -2.81, 29.27], [-5.98, -9.74, 29.57], [-2.29, -4.37, 41.3], [-3.95, -5.51, 40.44], [-9.81, -2.23, 40.43], [-2.81, -2.25, 40.68], [-4.47, -3.4, 39.9], [-4.13, -5.65, 38.31], [-0.11, -0.16, 37.62], [-1.26, -3.56, 37.63], [-4.65, -3.53, 37.64], [-8.65, -1.38, 36.97], [-0.33, -0.35, 35.38], [-2.04, -1.58, 34.61], [-3.11, -4.85, 34.87], [-8.86, -1.58, 34.73], [-10.58, -2.75, 33.95], [-2.35, -1.85, 32.37], [-4.13, -3.0, 31.54], [-5.18, -6.33, 31.74], [-10.95, -3.05, 31.68], [-2.3, -4.4, 30.92], [-4.6, -1.02, 41.3], [-6.25, -2.16, 40.44], [-5.21, -8.94, 40.43], [-8.56, -8.96, 40.68], [-6.77, -0.05, 39.9], [-6.43, -2.3, 38.31], [-5.86, -6.86, 37.62], [-3.56, -0.21, 37.63], [-6.95, -0.18, 37.64], [-4.05, -8.08, 36.97], [-6.13, -7.05, 35.41], [-7.82, -8.29, 34.65], [-5.39, -1.51, 34.85], [-4.33, -8.26, 34.77], [-6.0, -9.49, 34.03], [-8.11, -8.44, 32.41], [-9.79, -9.66, 31.63], [-7.5, -3.07, 31.65], [-6.3, -9.73, 31.79], [-4.56, -0.88, 31.1], [-10.35, -7.73, 41.3], [-12.0, -8.86, 40.44], [-7.51, -5.59, 40.43], [-10.86, -5.61, 40.68], [-12.52, -6.75, 39.9], [-12.19, -9.0, 38.31], [-8.16, -3.51, 37.62], [-9.31, -6.91, 37.63], [-2.35, -6.89, 37.64], [-6.35, -4.73, 36.97], [-8.39, -3.69, 35.41], [-10.14, -4.84, 34.72], [-11.23, -8.25, 34.73], [-6.58, -4.91, 34.74], [-8.34, -6.13, 34.07], [-10.41, -5.07, 32.51], [-12.12, -6.31, 31.98], [-13.06, -9.62, 31.84], [-8.59, -6.27, 31.93], [-10.36, -7.34, 30.96]], "largest_force_eV_per_A": 0.051}, "notes_on_the_results": {"warnings": ["The joined cell has rearranged, moving an atom of O in SrGd₂O₄ by 1.2 Å, and another search could end elsewhere."]}, "run_times": ["structure search with the learned potential PET-MAD and D3 (228 atoms): 407 s on 16 vCPUs (AMD EPYC).", "r²SCAN+rVV10 potentials and edges of a bulk crystal in our DFT code (28 atoms): 7 s on 16 vCPUs (AMD EPYC).", "HSE06 band edges of a bulk crystal in our DFT code (28 atoms): 85 s on 60 vCPUs (AMD EPYC).", "r²SCAN+rVV10 relaxation of a slab in our DFT code, 5 runs (60 to 228 atoms): 1,406 to 5,462 s each on 16 vCPUs (Intel Xeon).", "r²SCAN+rVV10 single point of a slab in our DFT code (228 atoms): 2,514 s on 60 vCPUs (Intel Xeon).", "r²SCAN+rVV10 single point of a slab in our DFT code, 2 runs (60 to 168 atoms): 270 to 2,811 s each on 16 vCPUs (Intel Xeon)."]}